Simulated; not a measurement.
{"formula": "La11Ni4Si6", "space_group": "C2/m", "property": "orbital make-up of the electronic states", "method": {"name": "r²SCAN, with Löwdin's projections of the states", "program": "our DFT code", "known_error": "In our tests on 61 crystals, our DFT code and VASP agreed within 0.05 eV on a centre and 1 point on a share nine times in ten, but another choice of orbitals often changes a share by 10 to 60% of itself, and typically moves a centre by 0.1 eV, or by 0.3 for an early metal's d and 0.7 for a metal's p."}, "notes": ["Our DFT code projects the states on free atoms' orbitals, made orthogonal by Löwdin's method, and our own script averages over energy, so counts and shares are approximate.", "A shell's centre is the mean energy of the middle 80% of its filled states, over all its element's atoms, and its marks are the means around their 10% and 90% points. Its count includes its share of the bonds, so a formally empty shell has one too.", "Energies are from the Fermi level, and states are counted down to −12 eV, or −17 for La 5d and Si 3p. A shell may have gaps between its marks, so its centre is a mean and needn't be a level. Weight in a distant band can pull a mark far out, and the centre too.", "Densities of states are of both spins, and are converged to about 5%, except beside narrow peaks and in dips. Those at the Fermi level are averaged over about 0.1 eV, so beside a steep edge they take in its tail.", "The rest of the states lies in shells that aren't named, such as most elements' outer s, or in no orbital, as between the atoms. Most metals' empty p shells aren't projected on, so their neighbours' counts and shares take in part of that weight.", "The d shell of La is wide enough to take in part of the neighbours' states, so its weight in the filled states and at the Fermi level can be too high.", "The f shell of La is empty in the free atom, so its count is mixed in from other states, and its weight in the filled states and at the Fermi level depends much on the projection."], "values": {"filled_shells": {"La 5d": {"electrons_per_atom": 2.2, "centre_eV": -1.8, "lower_mark_eV": -5.4, "upper_mark_eV": -0.3}, "La 4f": {"electrons_per_atom": 0.2, "centre_eV": -1.33, "lower_mark_eV": -3.5, "upper_mark_eV": -0.3}, "Ni 3d": {"electrons_per_atom": 8.8, "centre_eV": -1.87, "lower_mark_eV": -2.6, "upper_mark_eV": -0.8}, "Si 3p": {"electrons_per_atom": 3.1, "centre_eV": -1.7, "lower_mark_eV": -3.1, "upper_mark_eV": -0.6}}, "states_at_the_fermi_level_per_eV_per_atom": 0.57, "mean_states_per_eV_per_atom_in_ranges_from_the_fermi_level": {"−1.5 to 0 eV": 1.02, "−0.3 to 0 eV": 0.63, "0 to 0.3 eV": 0.68, "0 to 1.5 eV": 0.88}, "shares_at_the_fermi_level_percent": {"La 5d": 64, "Si 3p": 10, "Ni 3d": 9, "La 4f": 5, "the rest": 11}, "states_at_the_fermi_level_per_eV_per_atom_of_its_element": {"La 5d": 0.7, "La 4f": 0.056, "Ni 3d": 0.29, "Si 3p": 0.2}}, "structure": {"cell": {"a": 18.513, "b": 4.349, "c": 14.074, "beta": 105.57}, "sites": [["La", "2a", 0, 0, 0], ["La", "4i", 0.0956, 0, 0.2852], ["La", "4i", 0.1438, 0, 0.8519], ["La", "4i", 0.2152, 0, 0.6003], ["La", "4i", 0.3378, 0, 0.9075], ["La", "4i", 0.4532, 0, 0.3759], ["Ni", "4i", 0.0623, 0, 0.4752], ["Ni", "4i", 0.2472, 0, 0.0535], ["Si", "4i", 0.2609, 0, 0.2307], ["Si", "4i", 0.3738, 0, 0.547], ["Si", "4i", 0.4873, 0, 0.1524]], "relaxed_in": "r²SCAN", "starting_structure": "a guess, made by putting other elements into another crystal's structure, and relaxing or resizing it with learned potentials"}, "ground_state": {"method": "r²SCAN", "program": "our DFT code", "energy_above_hull_meV_per_atom": 0, "magnetic_order": "none"}, "notes_on_the_results": {"notes": ["Within 1.5 eV of the Fermi level the density of states, per eV and atom and averaged over about 0.1 eV, is highest (1.42) at −1.10 eV. It stays above half of that from −2.83 to −0.23 eV, which reaches beyond those 1.5 eV. Within 1.5 eV of the Fermi level it is lowest (0.54) at −0.05 eV."]}, "run_times": {"this_property": ["Our DFT code, r²SCAN single point with density of states (21 atoms, 243 k-points, 1,280-point k-mesh for the density of states): 15 min on 16 vCPUs (AMD EPYC)."]}}